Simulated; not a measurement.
{"formula": "Ti4NbGa3", "space_group": "I4/mcm", "property": "Bader charges", "method": {"name": "r²SCAN, with Bader's analysis of the density", "program": "our DFT code", "known_error": "In our tests on over 100 crystals, our DFT code's and VASP's mean charges of an element differed by 0.01 e in the median, and by about 0.3 e at most, in perchlorates, where our DFT code's match a calculation with all the electrons."}, "notes": ["Sites are numbered by element in the order of the structure's list, and are given only where an element's atoms differ by 0.05 e or more.", "A Bader charge is not an oxidation state: in a salt it's usually smaller, and in an alloy it also counts how the atoms share the space.", "Our own script averages the atoms' charges, and gives any maximum of the density on a bond between two like atoms of a non-metal or metalloid to those atoms.", "Electrons between the atoms, as in an electride, count as an atom's unless the density has a maximum there.", "The remaining notes are on the crystal's structure and ground state.", "r²SCAN can give a metal moments that are too large, or that the real one lacks, and can choose the wrong order."], "caution": "The crystal's structure or ground state is in some doubt; see the notes after the results.", "structure": {"cell": {"a": 10.201, "c": 5.046}, "sites": [["Ti", "16k", 0.0761, 0.2231, 0], ["Nb", "4b", 0, 0.5, 0.25], ["Ga", "4a", 0, 0, 0.25], ["Ga", "8h", 0.1669, 0.6669, 0]], "relaxed_in": "r²SCAN", "starting_structure": "a guess, made by putting other elements into another crystal's structure, and relaxing or resizing it with learned potentials"}, "values": {"mean_charges_e": {"Ti": 1.08, "Nb": 0.14, "Ga": -1.48}, "charges_of_unlike_sites_e": {"Ga1": -1.45, "Ga2": -1.5}, "mean_basin_volumes_Å3": {"Ti": 12.3, "Nb": 17.8, "Ga": 21.4}}, "ground_state": {"method": "r²SCAN", "program": "our DFT code", "energy_above_hull_meV_per_atom": 11, "magnetic_order": "ferromagnetic", "kind_of_order_is_decided_in_this_method": false}, "notes_on_the_results": {"notes": ["The remaining notes are on the crystal's structure and ground state.", "The magnetic order is undecided, since the lowest states are too close to rank with confidence."]}, "run_times": {"this_property": ["Our DFT code, r²SCAN single point with Bader charges (16 atoms, 360 k-points, spin-polarised): 30 s on 16 vCPUs (Intel Xeon)."]}}